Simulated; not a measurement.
{"formula": "NbMnPd6", "space_group": "P4/mmm", "property": "magnetic ground state among collinear orders", "method": {"name": "r²SCAN", "program": "dft", "known_error": "On metals of V to Ni other than oxides and halides in our tests, it told rightly whether a magnet has a net moment or is an antiferromagnet in 82 of 96, made strong magnets' net moments 14% too large on average, and gave moments to 13 of 22 that have no magnetic order. Its competing phases and elements may have used any of our builds. Put on one zero, their energies agreed within 0.13 meV per atom in nine of ten, but about one magnetic run in fifty ended in another state."}, "notes": ["The moments are spins alone, and a site's is that within a sphere whose radius is about 0.4 of its atom's shortest bond.", "A label such as Pd1 counts that element's sites, in the structure's order.", "The polarisation is averaged over about 0.1 eV.", "Moments that are too large can reverse the polarisation's sign, as they do in iron.", "In our tests r²SCAN made most magnetic metals' net moments too large, a few by over half. A weak moment can be several times too large, and even a large one may not be real."], "caution": "Some of these results are doubtful; see the notes after them.", "values": {"magnetic_order": "ferromagnetic", "kind_of_order_is_decided_in_this_method": false, "net_moment_μB_per_formula_unit": 4.66, "magnetisation_T": 0.45, "site_moments_μB": {"Mn": 4.28, "Pd1": 0.06, "Pd2": 0.05}, "spin_polarisation_at_fermi_level_percent": 18, "list_of_orders": [{"order": "parallel spins", "energy_meV_per_magnetic_atom": 0}, {"order": "spins opposed in none of the Mn–Mn pairs at 3.89 Å and half at 5.57 Å", "energy_meV_per_magnetic_atom": 3.3}, {"order": "spins opposed in none of the Mn–Mn pairs at 3.89 Å and all at 5.57 Å", "energy_meV_per_magnetic_atom": 3.3}, {"order": "spins opposed in all of the Mn–Mn pairs at 3.89 Å and all at 5.57 Å", "energy_meV_per_magnetic_atom": 7.6}]}, "structure": {"cell": {"a": 5.56, "c": 3.901}, "sites": [["Nb", "1a", 0, 0, 0], ["Mn", "1c", 0.5, 0.5, 0], ["Pd", "2f", 0, 0.5, 0], ["Pd", "4k", 0.2469, 0.2469, 0.5]], "relaxed_in": "r²SCAN", "starting_structure": "a guess, made by putting other elements into another crystal's structure, and relaxing or resizing it with learned potentials"}, "ground_state": {"method": "r²SCAN", "program": "dft", "energy_above_hull_meV_per_atom": 0}, "notes_on_the_results": {"notes": ["By their coarse meshes of k-points, the list's energies can be several meV off.", "The magnetic order is undecided, since the lowest states are too close to rank with confidence. One of them has opposed spins and no net moment, and the values are for another.", "This is the lowest state found from seven collinear starts. The list's distances and energies, per Mn, are from rougher runs with fewer k-points, on the structure relaxed from parallel spins. With the full k-points, and relaxed only where that promised a gain, the best other state (spins opposed in none of the pairs at 3.89 Å and all at 5.57 Å) lies 3.8 meV per Mn higher. The list leaves out further states, from +15.5 up."]}}